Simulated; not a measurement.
{"formula": "Mn3Ge", "space_group": "Pmmn", "property": "orbital make-up of the electronic states", "method": {"name": "r²SCAN, with Löwdin's projections of the states", "program": "our DFT code", "known_error": "In our tests on 61 crystals, our DFT code and VASP agreed within 0.05 eV on a centre and 1 point on a share nine times in ten, but another choice of orbitals often changes a share by 10 to 60% of itself, and typically moves a centre by 0.1 eV, or by 0.3 for an early metal's d and 0.7 for a metal's p."}, "notes": ["Our DFT code projects the states on free atoms' orbitals, made orthogonal by Löwdin's method, and our own script averages over energy, so counts and shares are approximate.", "A shell's centre is the mean energy of the middle 80% of its filled states, over all its element's atoms, and its marks are the means around their 10% and 90% points. Its count includes its share of the bonds, so a formally empty shell has one too.", "Energies are from the Fermi level, and states are counted down to −12 eV, or −17 for Ge 4s and Ge 4p. A shell may have gaps between its marks, so its centre is a mean and needn't be a level. Weight in a distant band can pull a mark far out, and the centre too.", "Densities of states are of both spins, and are converged to about 5%, except beside narrow peaks and in dips. Those at the Fermi level are averaged over about 0.1 eV, so beside a steep edge they take in its tail.", "The rest of the states lies in shells that aren't named, such as most elements' outer s, or in no orbital, as between the atoms. Most metals' empty p shells aren't projected on, so their neighbours' counts and shares take in part of that weight.", "The remaining notes are on the crystal's structure and ground state.", "r²SCAN can give a metal moments that are too large, or that the real one lacks, and can choose the wrong order.", "r²SCAN's large moments on Mn made several metals' volumes over 5% too large in our tests."], "caution": "The crystal's structure or ground state is in some doubt; see the notes after the results.", "structure": {"origin_choice": 2, "cell": {"a": 4.453, "b": 5.31, "c": 4.614}, "sites": [["Mn", "2a", 0.25, 0.25, 0.174], ["Mn", "4e", 0.25, 0.5011, 0.6777], ["Ge", "2b", 0.25, 0.75, 0.186]], "relaxed_in": "r²SCAN", "starting_structure": "a guess, made by putting other elements into a known structure and scaling its cell"}, "values": {"filled_shells": {"Mn 3d": {"electrons_per_atom": 5.7, "centre_eV": -2.92, "lower_mark_eV": -4.7, "upper_mark_eV": -0.8}, "Ge 4s": {"electrons_per_atom": 1.5, "centre_eV": -9.76, "lower_mark_eV": -11.1, "upper_mark_eV": -4.2}, "Ge 4p": {"electrons_per_atom": 3.5, "centre_eV": -4.09, "lower_mark_eV": -6.4, "upper_mark_eV": -1.2}}, "states_at_the_fermi_level_per_eV_per_atom": 0.54, "mean_states_per_eV_per_atom_in_ranges_from_the_fermi_level": {"−1.5 to 0 eV": 0.64, "−0.3 to 0 eV": 0.8, "0 to 0.3 eV": 0.42, "0 to 1.5 eV": 0.84}, "shares_at_the_fermi_level_percent": {"Mn 3d": 79, "Ge 4p": 9, "Ge 4s": 1, "the rest": 11}, "states_at_the_fermi_level_per_eV_per_atom_of_its_element": {"Mn 3d": 0.57, "Ge 4s": 0.022, "Ge 4p": 0.2}}, "ground_state": {"method": "r²SCAN", "program": "our DFT code", "energy_above_hull_meV_per_atom": 24, "magnetic_order": "ferrimagnetic"}, "notes_on_the_results": {"notes": ["Within 1.5 eV of the Fermi level the density of states, per eV and atom and averaged over about 0.1 eV, is highest (1.29) at +1.35 eV. Within 1.5 eV of the Fermi level it is lowest (0.36) at +0.30 eV.", "The remaining notes are on the crystal's structure and ground state.", "Another structure of this formula, one from our own calculations in space group I4/mmm, lies 17 meV per atom below the crystal."]}, "run_times": {"this_property": ["Our DFT code, r²SCAN single point with density of states (8 atoms, 448 k-points, 2,730-point k-mesh for the density of states, spin-polarised): 43 s on 16 vCPUs (AMD EPYC)."]}}